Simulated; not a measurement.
{"material": "Pnma TaVO₅(100) on R-3m Sr₃P₂O₈(01-12)", "family": "junctions of semiconductors and insulators", "design": {"substrate": "Sr3P2O8", "film": "TaVO5", "fit": 1}, "method": "One abrupt interface between two stoichiometric slabs in vacuum, at 0 K, with the film strained to the substrate. Indices are on the axes of each space group's standard setting. Each crystal was relaxed beforehand in r²SCAN+rVV10 in VASP. The learned potential PET-MAD ranked its faces and endings, and with D3 chose the arrangement, and but for magnetic metals and some other magnets set the film's thinning and inner displacements and each slab's far face, which DFT holds as they are. r²SCAN+rVV10 in our DFT code (PAW, 480 eV, dipole correction) relaxed up to 6 Å on each side of the interface, and the same atoms of each slab alone, for up to three pairs of endings. The values are those of the pair with the highest work of separation less the cost of its two cuts, which is the potential's less what the bare slabs gain in DFT. Band edges are those of the unstrained bulk crystals in HSE06, plus any spin–orbit shift from r²SCAN in VASP, lined up by the atoms' potentials in each slab's middle, and followed to the interface along any field there.", "check_against_measurements": {"summary": "The valence offsets were compared with published measurements on 103 pairs, whatever face was measured, and the conduction offsets on 40, many of them derived from measured gaps. They were 0.91 and 0.93 eV off (root mean square). Half of the valence offsets were within 0.38 eV, but 19 missed by over 1 eV, and the worst by 3.9 eV. Sorted afterwards, those with a face that is said to be made neutral by a partly filled plane, or with a warning of a field, did no better than predicting no change, and those with a gap of over 6 eV were about 1.2 eV off. The work and the dipole are unchecked. About a fifth of the library was added after this comparison: most of its magnets, ordered alloys and semimetals, every crystal of over 24 atoms, and those with Pr, Nd or a noble gas.", "properties": {"valence offset": {"bar": "missed, with a mean error in a change of 0.92 eV, against a bar of 0.35 and 1.76 for predicting no change", "least_change_taken_as_resolved": "0.95 eV"}, "conduction offset": {"bar": "missed, with a mean error in a change of 0.70 eV, against a bar of 0.35 and 1.42 for predicting no change", "least_change_taken_as_resolved": "0.95 eV"}}}, "known_limit": "Our DFT code often warns that a k-mesh, which is shifted off Γ, lacks the crystal's symmetry. For 107 bulk crystals with that warning, the HSE06 gaps were within 0.1 eV of VASP's. Its effect on the slabs is untested.", "warnings": ["Only those faces of TaVO₅ that have small cells were tried, so it may have one of lower energy.", "Nothing tests how far the two crystals would react in time, or whether this interface could be grown. Other faces, endings or oxygen contents can give very different values."], "caution": "Some of these results are doubtful; see the notes after them.", "substrate": {"formula": "Sr3P2O8", "space_group": "R-3m", "lattice_lengths_A": [5.363, 5.363, 19.742], "face": "(01-12)", "cells_in_the_ending": 1, "outer_planes_before_relaxing": "SrO, O at 0.4 Å, P at 1.1 Å, SrO₄ at 1.9 Å", "on_the_relaxed_bare_face": "each element's outermost atom lies at a depth of 0.0 Å for O, 0.5 Å for Sr and 1.1 Å for P", "hse06_gap_eV": 7.53, "r2scan_rvv10_gap_without_spin_orbit_coupling_eV": 6.48, "spin_orbit_coupling_included": true, "bare_ionisation_energy_eV": 7.07, "bare_electron_affinity_eV": -0.47}, "film": {"formula": "TaVO5", "space_group": "Pnma", "lattice_lengths_A": [11.886, 5.54, 6.951], "face": "(100)", "cells_in_the_ending": 1, "outer_planes_before_relaxing": "O, V at 1.7 Å, O₂ at 2.1 Å, TaO at 2.7 Å", "on_the_relaxed_bare_face": "each element's outermost atom lies at a depth of 0.0 Å for O, 1.5 Å for V and 2.8 Å for Ta", "note": "The lattice lengths are the unstrained crystal's, and the bare levels the strained film's.", "hse06_gap_eV": 3.5, "r2scan_rvv10_gap_without_spin_orbit_coupling_eV": 2.52, "spin_orbit_coupling_included": true, "bare_ionisation_energy_eV": 9.37, "bare_electron_affinity_eV": 5.87}, "fit": "1 cell of TaVO₅(100) on 1 of Sr₃P₂O₈(01-12), with [010] along [2-1-10], in 39.0 Å² and 121 atoms; the film is strained by +4.6% and −3.2% in the plane and −0.9% along its normal", "values": {"valence_offset_eV": -0.26, "conduction_offset_eV": -4.3, "work_of_separation_J_per_m2": 1.04, "shortest_distance_across_A": 2.05, "interface_dipole_eV": 2.04, "alignment": "staggered (type II), with the lower conduction edge in TaVO₅ and the higher valence edge in Sr₃P₂O₈"}, "standard_errors": {}, "definitions": {"valence_offset_eV": "The film's valence edge less the substrate's.", "conduction_offset_eV": "The film's conduction edge less the substrate's.", "work_of_separation_J_per_m2": "The energy to part the interface into two relaxed slabs, with the film still strained.", "shortest_distance_across_A": "The shortest distance between an atom of the substrate and one of the film.", "interface_dipole_eV": "How far joining raises the film's levels against the substrate's, from where a common vacuum level puts them."}, "search": ["the learned potential PET-MAD, with D3's dispersion, relaxed 32 placings, and has a work of separation of 1.05 J/m² for this one", "Sr₃P₂O₈ ends, before relaxing and in one cell of its face, in SrO, O at 0.4 Å, P at 1.1 Å, SrO₄ at 1.9 Å", "TaVO₅ ends, before relaxing and in one cell of its face, in O, V at 1.7 Å, O₂ at 2.1 Å, TaO at 2.7 Å"], "other_endings": [], "bonding": "shortest distance across 2.05 Å (Ta–O, the film's atom first); contacts within 1.17 times their covalent radii and 0.7 Å of both atoms' shortest: Ta–O 2.6 per nm² at 2.05 Å, O–Sr 7.7 per nm² at 2.36–2.70 Å", "structure": {"cell_A": [[5.363, 0.0, 0.0], [0.0, 7.273, 0.0], [0.0, 0.0, 60.48]], "symbols": "O Sr O P O O Sr O O P O Sr O O Sr O P O O Sr O O P O Sr O O Sr O P O O Sr O O P O Sr O O Sr O P O O Sr O O P O Sr O O Sr O P O O Sr O O P O Sr O O V O O O Ta O O Ta O O O V O O V O O O Ta O O Ta O O O V O O V O O O Ta O O Ta O O O V O O V O O O Ta O O Ta O O O V O", "substrate_atoms": 65, "positions_from_the_learned_potential_A": [[2.68, 3.68, 7.83], [5.36, 3.05, 8.31], [2.69, 6.2, 8.44], [2.68, 4.77, 8.92], [3.99, 1.55, 9.76], [1.38, 1.55, 9.76], [0.0, 6.7, 9.94], [1.41, 4.54, 9.83], [3.96, 4.54, 9.84], [2.68, 1.38, 10.57], [2.68, 7.27, 11.25], [0.0, 2.97, 11.61], [2.68, 2.47, 11.69], [5.36, 5.54, 12.15], [2.68, 5.03, 12.22], [0.0, 0.75, 12.58], [0.0, 6.64, 13.24], [1.26, 3.48, 13.93], [4.11, 3.48, 13.93], [2.68, 1.34, 14.03], [4.11, 6.48, 14.12], [1.26, 6.48, 14.12], [5.36, 3.31, 14.81], [5.36, 1.93, 15.46], [2.68, 4.93, 15.76], [0.0, 4.4, 15.9], [2.68, 0.25, 16.35], [0.0, 7.0, 16.5], [2.68, 2.73, 16.79], [2.68, 1.35, 17.45], [3.94, 5.45, 18.13], [1.42, 5.45, 18.13], [0.0, 3.32, 18.23], [1.42, 1.18, 18.33], [3.94, 1.18, 18.33], [2.68, 5.29, 19.01], [2.68, 3.9, 19.66], [0.0, 6.91, 19.96], [2.68, 6.38, 20.1], [0.0, 2.23, 20.56], [2.68, 1.7, 20.7], [0.0, 4.71, 21.0], [0.0, 3.33, 21.65], [1.26, 0.16, 22.34], [4.11, 0.16, 22.34], [2.68, 5.3, 22.43], [4.11, 3.16, 22.53], [1.26, 3.16, 22.53], [0.0, 7.26, 23.22], [5.35, 5.88, 23.85], [2.7, 1.57, 24.19], [0.01, 1.1, 24.31], [2.65, 4.05, 24.72], [5.32, 3.68, 24.93], [2.65, 6.53, 25.03], [2.65, 5.19, 25.8], [3.94, 2.22, 26.79], [1.45, 2.1, 27.33], [5.29, 7.18, 26.54], [1.35, 5.02, 26.6], [3.95, 5.03, 26.6], [2.86, 1.63, 27.74], [2.99, 0.14, 27.75], [5.29, 3.83, 28.4], [3.19, 2.24, 29.21], [2.89, 2.62, 52.65], [3.27, 2.99, 51.17], [4.76, 4.01, 51.18], [2.02, 4.05, 50.54], [3.31, 1.49, 50.21], [0.43, 4.92, 49.87], [4.34, 6.17, 49.55], [1.58, 6.48, 49.55], [3.08, 0.12, 48.86], [0.19, 3.83, 48.41], [4.64, 1.17, 47.89], [1.94, 1.6, 47.9], [0.45, 2.28, 47.55], [2.99, 6.46, 47.06], [0.34, 2.83, 45.96], [3.03, 6.04, 45.39], [4.4, 5.12, 45.03], [1.69, 5.09, 45.02], [3.02, 0.22, 44.46], [0.35, 3.78, 44.23], [4.36, 2.61, 43.56], [1.68, 2.6, 43.56], [3.03, 1.44, 42.89], [0.35, 5.0, 42.66], [4.35, 0.11, 42.09], [1.7, 0.11, 42.09], [0.35, 6.45, 41.73], [3.02, 2.38, 41.17], [0.34, 6.01, 40.07], [3.03, 2.8, 39.5], [4.38, 3.74, 39.14], [1.68, 3.74, 39.13], [3.03, 1.35, 38.57], [0.34, 5.07, 38.34], [4.36, 6.24, 37.67], [1.68, 6.25, 37.67], [3.03, 0.13, 37.0], [0.34, 3.85, 36.78], [4.37, 1.46, 36.21], [1.72, 1.48, 36.21], [0.35, 2.4, 35.84], [3.03, 6.47, 35.27], [0.35, 2.88, 34.17], [3.11, 6.16, 33.59], [4.55, 5.36, 33.23], [1.86, 5.09, 33.13], [2.99, 0.44, 32.83], [0.39, 3.83, 32.49], [4.21, 2.94, 31.8], [1.57, 2.59, 31.65], [3.09, 1.52, 31.16], [0.4, 4.92, 30.82], [4.74, 0.44, 30.87], [2.04, 0.03, 30.4], [0.49, 6.58, 30.27], [0.17, 6.32, 28.7]], "relaxed_positions_A": [[2.68, 3.68, 7.83], [5.36, 3.05, 8.31], [2.69, 6.2, 8.44], [2.68, 4.77, 8.92], [3.99, 1.55, 9.76], [1.38, 1.55, 9.76], [0.0, 6.7, 9.94], [1.41, 4.54, 9.83], [3.96, 4.54, 9.84], [2.68, 1.38, 10.57], [2.68, 7.27, 11.25], [0.0, 2.97, 11.61], [2.68, 2.47, 11.69], [5.36, 5.54, 12.15], [2.68, 5.03, 12.22], [0.0, 0.75, 12.58], [0.0, 6.64, 13.24], [1.26, 3.48, 13.93], [4.11, 3.48, 13.93], [2.68, 1.34, 14.03], [4.11, 6.48, 14.12], [1.26, 6.48, 14.12], [5.36, 3.31, 14.81], [5.36, 1.93, 15.46], [2.68, 4.93, 15.76], [0.0, 4.4, 15.9], [2.68, 0.25, 16.35], [0.0, 7.0, 16.5], [2.68, 2.73, 16.79], [2.68, 1.35, 17.45], [3.94, 5.45, 18.13], [1.42, 5.45, 18.13], [0.0, 3.32, 18.23], [1.42, 1.18, 18.33], [3.94, 1.18, 18.33], [2.68, 5.29, 19.01], [2.68, 3.9, 19.66], [0.0, 6.91, 19.96], [2.68, 6.38, 20.1], [0.0, 2.23, 20.56], [2.68, 1.7, 20.7], [0.0, 4.71, 21.0], [0.0, 3.33, 21.65], [1.26, 0.16, 22.34], [4.11, 0.16, 22.34], [2.68, 5.3, 22.43], [4.11, 3.16, 22.53], [1.26, 3.16, 22.53], [0.0, 7.27, 23.21], [5.35, 5.89, 23.87], [2.69, 1.56, 24.17], [0.01, 1.1, 24.31], [2.65, 4.05, 24.73], [5.32, 3.68, 24.9], [2.65, 6.54, 25.06], [2.65, 5.19, 25.81], [3.94, 2.21, 26.82], [1.44, 2.06, 27.36], [5.28, 7.16, 26.52], [1.35, 5.0, 26.61], [3.95, 5.02, 26.61], [2.86, 1.6, 27.77], [3.02, 0.12, 27.8], [5.3, 3.82, 28.38], [3.18, 2.24, 29.24], [2.9, 2.64, 52.67], [3.27, 3.0, 51.19], [4.76, 4.02, 51.19], [2.03, 4.07, 50.56], [3.32, 1.5, 50.23], [0.44, 4.93, 49.89], [4.34, 6.18, 49.57], [1.59, 6.5, 49.57], [3.09, 0.13, 48.88], [0.2, 3.84, 48.43], [4.64, 1.18, 47.9], [1.95, 1.62, 47.92], [0.46, 2.29, 47.57], [3.0, 6.47, 47.08], [0.35, 2.85, 45.97], [3.04, 6.05, 45.4], [4.41, 5.14, 45.04], [1.7, 5.11, 45.04], [3.03, 0.23, 44.47], [0.36, 3.79, 44.25], [4.37, 2.63, 43.58], [1.69, 2.62, 43.57], [3.04, 1.45, 42.91], [0.36, 5.01, 42.68], [4.36, 0.12, 42.11], [1.71, 0.12, 42.11], [0.35, 6.46, 41.75], [3.03, 2.4, 41.18], [0.35, 6.02, 40.09], [3.04, 2.82, 39.52], [4.39, 3.75, 39.15], [1.68, 3.76, 39.15], [3.04, 1.37, 38.59], [0.35, 5.08, 38.36], [4.37, 6.25, 37.69], [1.69, 6.26, 37.69], [3.04, 0.15, 37.02], [0.35, 3.86, 36.79], [4.38, 1.47, 36.23], [1.73, 1.5, 36.22], [0.36, 2.41, 35.86], [3.04, 6.48, 35.29], [0.36, 2.9, 34.2], [3.11, 6.17, 33.6], [4.56, 5.37, 33.24], [1.86, 5.11, 33.13], [2.99, 0.43, 32.84], [0.39, 3.84, 32.49], [4.21, 2.94, 31.84], [1.56, 2.58, 31.67], [3.09, 1.52, 31.16], [0.4, 4.9, 30.81], [4.73, 0.44, 30.88], [2.04, 0.01, 30.44], [0.5, 6.58, 30.28], [0.19, 6.33, 28.71]], "largest_force_eV_per_A": 0.034}, "notes_on_the_results": {"warnings": ["The joined cell has rearranged, moving an atom of O in Sr₃P₂O₈ by 1.2 Å, and another search could end elsewhere."]}, "run_times": ["structure search with the learned potential PET-MAD and D3 (121 atoms): 332 s on 16 vCPUs (Intel Xeon).", "r²SCAN+rVV10 potentials and edges of a bulk crystal in our DFT code, 2 runs (13 to 28 atoms): 6 to 12 s each on 16 vCPUs (AMD EPYC, Intel Xeon).", "HSE06 band edges of a bulk crystal in our DFT code (13 atoms): 11 s on 16 vCPUs (AMD EPYC).", "HSE06 band edges of a bulk crystal in our DFT code (28 atoms): 8 s on 60 vCPUs (AMD EPYC).", "r²SCAN+rVV10 relaxation of a slab in our DFT code, 3 runs (56 to 121 atoms): 41 to 332 s each on 16 vCPUs (Intel Xeon).", "r²SCAN+rVV10 single point of a slab in our DFT code, 3 runs (56 to 121 atoms): 34 to 139 s each on 16 vCPUs (Intel Xeon)."]}